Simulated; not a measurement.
{"series": "Pairs of Ca on a site of Al with a defect on a site of Al in wurtzite AlN, at the charge +1", "what_changes": "the partner", "about": "These values are gathered from the members' own records, and the series may have further members that aren't given here. A pair of members is compared in the methods that have both. The methods disagree on it if two put it in opposite orders, each by more than any stated margin, and it's otherwise too close to tell if one is within that margin. Signs are counted likewise. A percentage is null where the mean size is within the margin. Agreement between methods doesn't show that they're right.", "quantities": [{"quantity": "the relaxation volume with the Fermi level tied to the conduction band's edge, in Å³", "methods_and_checks": ["Plane-wave PAW DFT, from supercells' stresses, with each method on its own lattice. Against measurements, and as a share of their mean size, HSE06 missed the volumes of 12 dopants in Si, Ge, GaAs and diamond by 20% on average, the pressure shifts of 16 levels in Si, Ge, GaAs and InP by 19%, and the traceless dipoles of 6 defects in Si and diamond by 26%, with every clear sign right. Most of those levels' shifts are largely the band's own. No other host was checked, and so no oxide or nitride."], "members": [{"member": "B on a site of Al", "HSE06": 15.3, "DD-r²SCAN": 15.4, "r²SCAN": 15.0}, {"member": "Ca on a site of Al", "HSE06": 31.2, "DD-r²SCAN": 31.2, "r²SCAN": 30.8}, {"member": "Ge on a site of Al", "HSE06": 19.5, "DD-r²SCAN": 19.4, "r²SCAN": 19.4}, {"member": "Hf on a site of Al", "HSE06": 26.6, "DD-r²SCAN": 26.6, "r²SCAN": 26.2}, {"member": "Mg on a site of Al", "HSE06": 24.0, "DD-r²SCAN": 23.9, "r²SCAN": 23.6}, {"member": "Si on a site of Al", "HSE06": 15.4, "DD-r²SCAN": 15.4, "r²SCAN": 15.3}, {"member": "Ti on a site of Al", "HSE06": 21.6, "DD-r²SCAN": 21.7, "r²SCAN": 21.6}, {"member": "Zn on a site of Al", "HSE06": 22.9, "DD-r²SCAN": 22.9, "r²SCAN": 22.1}, {"member": "Zr on a site of Al", "HSE06": 27.0, "DD-r²SCAN": 27.1, "r²SCAN": 26.9}], "agreement": {"margin": 0.7, "all methods": {"on_each_member's_sign": {"agree": 9, "disagree": 0}, "on_each_pair's_order": {"agree": 33, "disagree": 0, "too_close_to_tell": 3}}, "DD-r²SCAN against HSE06": {"on_each_member's_sign": {"agree": 9, "disagree": 0}, "on_each_pair's_order": {"agree": 34, "disagree": 0, "too_close_to_tell": 2}, "mean_difference": 0.0111, "mean_absolute_difference_as_percent_of_the_mean_size": 0.2, "mean_absolute_difference_in_changes_between_members_as_percent_of_their_mean_size": 1.4}, "r²SCAN against HSE06": {"on_each_member's_sign": {"agree": 9, "disagree": 0}, "on_each_pair's_order": {"agree": 33, "disagree": 0, "too_close_to_tell": 3}, "mean_difference": -0.289, "mean_absolute_difference_as_percent_of_the_mean_size": 1.3, "mean_absolute_difference_in_changes_between_members_as_percent_of_their_mean_size": 4.3}}}]}